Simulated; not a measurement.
{"series": "Adsorption of the compounds MH4 on hydroxylated monoclinic HfO₂(-111), with 2.3 terminal OH, 2.3 bridging OH and 2.3 H₂O per nm²", "what_changes": "the central atom M", "about": "These values are gathered from the members' own records, and the series may have further members that aren't given here. A pair of members is compared in the methods that have both. The methods disagree on it if two put it in opposite orders, each by more than any stated margin, and it's otherwise too close to tell if one is within that margin. Signs are counted likewise. A percentage is null where the mean size is within the margin. Agreement between methods doesn't show that they're right.", "quantities": [{"quantity": "adsorption energy, in eV", "methods_and_checks": ["Plane-wave PAW DFT, with one adsorbate in a periodic slab's cell. A learned potential proposed the poses, r²SCAN+rVV10 relaxed the best, and the other functionals took its lowest structure, which they relaxed again on metals and left as it was elsewhere, so another form may be lower in them. Each value is for the lowest structure found in which the adsorbate stays whole, counted from the clean slab and the free adsorbate, and is negative for binding. A member that reacted in every start, or in effect in its lowest structure, is missing. Reactions weren't searched for and no barrier was calculated, so a member with no remark on a lower product may be only metastable too. Members can also differ in their cell, as each one's coverage shows, and unlike surfaces in their slab's thickness and in how fully they're ended."], "members": [{"member": "CH4", "note": "0.8 per nm²; no bond to the surface; its class is unchecked against measurements", "r²SCAN+rVV10": -0.24, "rev-vdW-DF2": -0.17, "RPBE-D3": -0.21, "HSE06-D3": -0.25, "ωB97M-V": -0.25}, {"member": "SiH4", "note": "0.8 per nm²; H partly bonded to the surface's Hf at 2.42 Å; its class is unchecked against measurements", "r²SCAN+rVV10": -0.38, "rev-vdW-DF2": -0.29, "RPBE-D3": -0.31, "HSE06-D3": -0.45, "ωB97M-V": -0.41}, {"member": "GeH4", "note": "0.8 per nm²; H partly bonded to the surface's Hf at 2.46 Å; its class is unchecked against measurements", "r²SCAN+rVV10": -0.38, "rev-vdW-DF2": -0.29, "RPBE-D3": -0.33, "HSE06-D3": -0.45, "ωB97M-V": -0.4}], "agreement": {"margin": 0.05, "all methods": {"on_each_member's_sign": {"agree": 3, "disagree": 0}, "on_each_pair's_order": {"agree": 2, "disagree": 0, "too_close_to_tell": 1}}, "rev-vdW-DF2 against r²SCAN+rVV10": {"on_each_member's_sign": {"agree": 3, "disagree": 0}, "on_each_pair's_order": {"agree": 2, "disagree": 0, "too_close_to_tell": 1}, "mean_difference": 0.0833, "mean_absolute_difference_as_percent_of_the_mean_size": 25.0, "mean_absolute_difference_in_changes_between_members_as_percent_of_their_mean_size": 14.3}, "RPBE-D3 against r²SCAN+rVV10": {"on_each_member's_sign": {"agree": 3, "disagree": 0}, "on_each_pair's_order": {"agree": 2, "disagree": 0, "too_close_to_tell": 1}, "mean_difference": 0.05, "mean_absolute_difference_as_percent_of_the_mean_size": 15.0, "mean_absolute_difference_in_changes_between_members_as_percent_of_their_mean_size": 28.6}, "HSE06-D3 against r²SCAN+rVV10": {"on_each_member's_sign": {"agree": 3, "disagree": 0}, "on_each_pair's_order": {"agree": 2, "disagree": 0, "too_close_to_tell": 1}, "mean_difference": -0.05, "mean_absolute_difference_as_percent_of_the_mean_size": 15.0, "mean_absolute_difference_in_changes_between_members_as_percent_of_their_mean_size": 42.9}, "ωB97M-V against r²SCAN+rVV10": {"on_each_member's_sign": {"agree": 3, "disagree": 0}, "on_each_pair's_order": {"agree": 2, "disagree": 0, "too_close_to_tell": 1}, "mean_difference": -0.02, "mean_absolute_difference_as_percent_of_the_mean_size": 6.0, "mean_absolute_difference_in_changes_between_members_as_percent_of_their_mean_size": 14.3}}}]}